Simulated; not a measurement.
{"material": "R-3m PtCoO₂(01-12) on R-3m ScAlCO(10-11)", "family": "metals on semiconductors and insulators", "design": {"substrate": "ScAlCO", "film": "PtCoO2", "fit": 1}, "method": "One abrupt interface between two stoichiometric slabs in vacuum, at 0 K, with the film strained to the substrate. Indices are on the axes of each space group's standard setting. Each crystal was relaxed beforehand in r²SCAN+rVV10 in VASP. The learned potential PET-MAD ranked its faces and endings, and with D3 chose the arrangement, and but for magnetic metals and some other magnets set the film's thinning and inner displacements and each slab's far face, which DFT holds as they are. r²SCAN+rVV10 in our DFT code (PAW, 480 eV, dipole correction) relaxed up to 6 Å on each side of the interface, and the same atoms of each slab alone, for up to three pairs of endings. The values are those of the pair with the highest work of separation less the cost of its two cuts, which is the potential's less what the bare slabs gain in DFT. Band edges are those of the unstrained bulk crystals in HSE06, plus any spin–orbit shift from r²SCAN in VASP, lined up by the atoms' potentials in each slab's middle, and followed to the interface along any field there.", "check_against_measurements": {"summary": "The barriers were compared with published measurements on 249 pairs, whatever face was measured and with a pair's two barriers related by its measured gap, and were 0.45 eV off for electrons and 0.53 for holes (root mean square), with the largest misses on wide gaps. Their differences between two substrates under one metal beat predicting none, though for electrons only narrowly without the gaps of over 5 eV, but those between two metals on one substrate didn't: they were 0.44 eV off against 0.38, though 70% of those measured at 0.2 eV or more had the right sign. The works were compared with those of 62 pairs, mostly from liquid drops on ceramics or glass and then raised by 28% (the median by which the solid metals' calculated surface energies exceed their liquids' measured surface tensions), and were 0.76 J/m² too high on average, most of all on nitrides, SiC and diamond, and their differences were worse than predicting none (1.04 against 0.54 J/m²). The dipole is unchecked. Where two metals' barriers were calculated to differ by 0.65 eV or more, the measured difference was typically a third of that, so a ranking of metals is the calculation's, and may not hold in real contacts. The 25 electron barriers that were calculated at 0.6 eV or less, with 1.5 eV or more for holes, were 0.5 eV too low on average. About a fifth of the library was added after this comparison: most of its magnets, ordered alloys and semimetals, every crystal of over 24 atoms, and those with Pr, Nd or a noble gas. Eleven electron barriers with those metals, seven of them Cr's, were then 0.77 eV off, or 0.43 without Cr on BN, which was 2.2 eV too low. Three more were stopped unfinished.", "properties": {"electron barrier": {"bar": "missed, with an error in a change of substrate of 0.63 eV, against a bar of 0.40 and 1.31 for predicting no change", "least_change_taken_as_resolved": "0.65 eV"}, "hole barrier": {"bar": "missed, with an error in a change of substrate of 0.80 eV, against a bar of 0.40 and 1.71 for predicting no change", "least_change_taken_as_resolved": "0.8 eV"}}, "failed": {"a barrier's change between two metals on one substrate": "an error of 0.44 eV, against a bar of 0.40 and 0.38 for predicting no change", "work of separation": "an error in a change of 1.04 J/m², against a bar of 0.45 and 0.54 for predicting no change"}}, "warnings": ["Nothing tests how far the two crystals would react in time, or whether this interface could be grown. Other faces, endings or oxygen contents can give very different values."], "caution": "Some of these results are doubtful; see the notes after them.", "substrate": {"formula": "ScAlCO", "space_group": "R-3m", "lattice_lengths_A": [3.268, 3.268, 30.049], "face": "(10-11)", "cells_in_the_ending": 2, "outer_planes_before_relaxing": "Sc, Al₂O₂ at 0.6 Å, C₂ at 1.1 Å, Sc₂ at 1.4 Å", "on_the_relaxed_bare_face": "each element's outermost atom lies at a depth of 0.0 Å for Sc, 0.5 Å for O, 0.9 Å for Al and 1.0 Å for C", "hse06_gap_eV": 1.17, "r2scan_rvv10_gap_without_spin_orbit_coupling_eV": 0.6, "spin_orbit_coupling_included": false, "bare_ionisation_energy_eV": 3.2, "bare_electron_affinity_eV": 2.03}, "film": {"formula": "PtCoO2", "space_group": "R-3m", "lattice_lengths_A": [2.815, 2.815, 17.819], "face": "(01-12)", "cells_in_the_ending": 1, "outer_planes_before_relaxing": "O, PtCo at 0.5 Å, O at 1.1 Å, O at 2.4 Å", "on_the_relaxed_bare_face": "each element's outermost atom lies at a depth of 0.0 Å for O, 0.6 Å for Co and 0.7 Å for Pt", "note": "The lattice lengths are the unstrained crystal's, and the bare levels the strained film's.", "bare_work_function_eV": 5.22}, "fit": "4 cells of PtCoO₂(01-12) on 2 of ScAlCO(10-11), with [20-2-1] along [1-210], in 65.8 Å² and 208 atoms; the film is strained by −0.5% and −4.7% in the plane and +2.8% along its normal", "values": {"electron_barrier_eV": 1.13, "hole_barrier_eV": 0.04, "work_of_separation_J_per_m2": 1.75, "shortest_distance_across_A": 1.98, "interface_dipole_eV": 2.06}, "standard_errors": {"electron_barrier_eV": 0.2, "hole_barrier_eV": 0.2, "interface_dipole_eV": 0.2}, "definitions": {"electron_barrier_eV": "The substrate's conduction edge less the Fermi level.", "hole_barrier_eV": "The Fermi level less the substrate's valence edge.", "work_of_separation_J_per_m2": "The energy to part the interface into two relaxed slabs, with the film still strained.", "shortest_distance_across_A": "The shortest distance between an atom of the substrate and one of the film.", "interface_dipole_eV": "How far joining raises the film's levels against the substrate's, from where a common vacuum level puts them.", "standard_errors": "Rough allowances for tied endings, a field in a slab, charge in r²SCAN's bands or a semimetal's gap on the k-mesh. They aren't statistical, and leave out the method's own error."}, "search": ["the learned potential PET-MAD, with D3's dispersion, relaxed 32 placings, and has a work of separation of 1.99 J/m² for this one", "ScAlCO(10-11) is made neutral by a partly filled outer plane, and ends, before relaxing and in 2 cells of its face, in Sc, Al₂O₂ at 0.6 Å, C₂ at 1.1 Å, Sc₂ at 1.4 Å", "PtCoO₂ ends, before relaxing and in one cell of its face, in O, PtCo at 0.5 Å, O at 1.1 Å, O at 2.4 Å"], "other_endings": [], "bonding": "shortest distance across 1.98 Å (O–Al, the film's atom first); contacts within 1.17 times their covalent radii and 0.7 Å of both atoms' shortest: O–Al 3.0 per nm² at 1.98–2.18 Å, Co–O 1.5 per nm² at 2.04 Å, O–Sc 4.6 per nm² at 2.10–2.38 Å, Co–C 1.5 per nm² at 2.17 Å, Pt–C 1.5 per nm² at 2.30 Å, Co–Sc 4.6 per nm² at 2.46–3.40 Å, Pt–Sc 3.0 per nm² at 2.55–3.15 Å, Pt–Al 1.5 per nm² at 2.58 Å", "structure": {"cell_A": [[6.537, 0.0, 0.0], [-1.634, 10.061, 0.0], [0.0, 0.0, 48.0]], "symbols": "Sc O O Al Al C C Sc Sc C C Al Al O O Sc Sc O O Al Al C C Sc Sc C C Al Al O O Sc Sc O O Al Al C C Sc Sc C C Al Al O O Sc Sc O O Al Al C C Sc Sc C C Al Al O O Sc Sc O O Al Al C C Sc Sc C C Al Al O O Sc Sc O O Al Al C C Sc Sc C C Al Al O O Sc Sc O O Al Al C C Sc Sc C C Al Al O O Sc Sc O O Al Al C C Sc Sc C C Al Al O O Sc O Co Pt O O Co Pt O O Co Pt O O Co Pt O O Co Pt O O Co Pt O O Co Pt O O Co Pt O O Co Pt O O Co Pt O O Co Pt O O Co Pt O O Co Pt O O Co Pt O O Co Pt O O Co Pt O O Co Pt O O Co Pt O O Co Pt O O Co Pt O", "substrate_atoms": 128, "positions_from_the_learned_potential_A": [[3.31, 2.55, 7.06], [4.79, 7.23, 7.53], [1.75, 7.24, 7.54], [4.86, 5.52, 7.93], [1.7, 5.51, 7.92], [4.78, 1.4, 8.07], [1.74, 1.71, 8.06], [-0.01, 7.92, 8.43], [3.26, 8.5, 8.28], [3.29, 4.58, 8.5], [0.01, 4.99, 8.62], [3.19, 0.92, 9.13], [0.04, 1.07, 8.75], [1.52, 9.19, 9.29], [5.02, 9.3, 9.15], [4.92, 3.15, 9.69], [1.62, 3.22, 9.66], [-0.07, 7.39, 10.43], [3.33, 7.4, 10.23], [-0.02, 5.57, 10.52], [3.3, 5.57, 10.47], [0.0, 1.95, 10.77], [3.26, 1.98, 10.85], [1.65, 8.35, 11.15], [4.91, 8.64, 11.11], [4.9, 4.9, 11.45], [1.65, 4.98, 11.44], [4.9, 1.33, 11.82], [1.64, 1.33, 11.81], [3.24, 9.56, 11.98], [0.03, 9.58, 12.01], [0.0, 3.57, 12.54], [3.27, 3.57, 12.54], [1.63, 7.65, 13.1], [4.9, 7.65, 13.1], [1.63, 5.83, 13.27], [4.9, 5.83, 13.27], [1.63, 2.2, 13.61], [4.9, 2.2, 13.61], [3.27, 8.73, 13.95], [0.0, 8.73, 13.95], [-0.0, 5.2, 14.28], [3.27, 5.2, 14.28], [0.0, 1.58, 14.62], [3.27, 1.58, 14.62], [4.9, 9.82, 14.79], [1.63, 9.82, 14.79], [1.63, 3.84, 15.36], [4.9, 3.84, 15.36], [3.27, 7.91, 15.92], [0.0, 7.91, 15.92], [3.27, 6.09, 16.09], [-0.0, 6.09, 16.09], [3.27, 2.47, 16.43], [0.0, 2.47, 16.43], [4.9, 9.0, 16.76], [1.63, 9.0, 16.76], [1.63, 5.47, 17.1], [4.9, 5.47, 17.1], [1.63, 1.85, 17.44], [4.9, 1.85, 17.44], [1.63, 0.02, 17.61], [4.9, 0.02, 17.61], [3.27, 4.1, 18.17], [0.0, 4.1, 18.17], [4.9, 8.18, 18.74], [1.63, 8.18, 18.74], [4.9, 6.36, 18.91], [1.63, 6.36, 18.91], [4.9, 2.73, 19.25], [1.63, 2.73, 19.25], [0.0, 9.26, 19.58], [3.27, 9.26, 19.58], [3.27, 5.73, 19.92], [-0.0, 5.73, 19.92], [3.27, 2.11, 20.26], [0.0, 2.11, 20.26], [3.27, 0.29, 20.43], [-0.0, 0.29, 20.43], [4.9, 4.37, 20.99], [1.63, 4.37, 20.99], [0.0, 8.45, 21.56], [3.27, 8.45, 21.56], [-0.0, 6.62, 21.73], [3.27, 6.62, 21.73], [0.0, 3.0, 22.07], [3.27, 3.0, 22.07], [1.63, 9.53, 22.4], [4.9, 9.53, 22.4], [4.9, 6.0, 22.73], [1.63, 6.0, 22.73], [4.9, 2.38, 23.08], [1.63, 2.38, 23.08], [4.9, 0.55, 23.25], [1.63, 0.55, 23.25], [-0.01, 4.63, 23.82], [3.27, 4.64, 23.8], [1.59, 8.7, 24.33], [4.95, 8.7, 24.34], [1.62, 6.9, 24.55], [4.91, 6.9, 24.55], [1.63, 3.23, 24.87], [4.9, 3.32, 24.84], [3.27, 9.6, 25.28], [0.0, 9.95, 25.25], [0.0, 6.23, 25.53], [3.26, 6.31, 25.59], [-0.04, 2.62, 25.86], [3.3, 2.58, 25.82], [-0.11, 0.81, 25.97], [3.39, 0.77, 25.98], [1.7, 4.9, 26.59], [4.85, 4.93, 26.6], [3.3, 8.92, 27.27], [-0.03, 8.95, 27.04], [3.27, 7.13, 27.7], [-0.0, 7.2, 27.31], [3.24, 3.55, 27.53], [-0.02, 3.56, 27.64], [-1.6, 10.06, 28.06], [1.59, 9.96, 28.12], [1.51, 6.64, 28.42], [5.02, 6.44, 28.37], [1.68, 2.84, 28.56], [4.79, 2.93, 28.47], [1.7, 1.13, 28.05], [4.97, 1.2, 28.82], [0.07, 5.2, 29.06], [-0.42, 8.94, 40.94], [-0.12, 7.24, 40.33], [4.47, 9.71, 40.27], [1.52, 8.0, 39.75], [-0.56, 7.46, 38.53], [1.02, 8.24, 37.94], [4.28, 8.25, 37.9], [1.37, 6.52, 37.33], [0.51, 8.49, 36.13], [0.87, 6.76, 35.53], [-1.18, 9.28, 35.53], [2.45, 7.55, 34.92], [0.36, 7.02, 33.72], [1.94, 7.78, 33.1], [5.2, 7.78, 33.13], [3.53, 8.58, 32.55], [1.47, 8.02, 31.25], [3.05, 8.83, 30.71], [-0.18, 8.86, 30.66], [4.64, 9.6, 30.06], [2.44, 1.39, 40.94], [1.1, 9.75, 40.33], [0.79, 2.17, 40.27], [4.38, 0.46, 39.75], [0.66, 9.97, 38.53], [3.88, 0.7, 37.94], [0.61, 0.7, 37.9], [2.59, 9.04, 37.33], [3.37, 0.95, 36.13], [2.09, 9.28, 35.53], [1.68, 1.74, 35.53], [5.31, 0.01, 34.94], [1.58, 9.52, 33.74], [4.81, 0.25, 33.14], [1.51, 0.23, 33.17], [-0.16, 1.04, 32.51], [4.31, 0.48, 31.36], [5.85, 1.24, 30.68], [2.61, 1.28, 30.87], [0.94, 2.09, 30.19], [3.66, 3.91, 40.94], [3.96, 2.21, 40.33], [2.01, 4.68, 40.27], [5.6, 2.97, 39.75], [3.52, 2.43, 38.53], [5.1, 3.21, 37.94], [1.83, 3.21, 37.9], [5.45, 1.49, 37.33], [4.59, 3.46, 36.13], [4.95, 1.73, 35.53], [2.91, 4.25, 35.53], [-0.01, 2.52, 34.95], [4.45, 1.97, 33.75], [6.01, 2.76, 33.16], [2.76, 2.79, 33.23], [1.07, 3.57, 32.66], [5.47, 2.97, 31.36], [0.55, 3.71, 30.9], [3.79, 3.77, 30.72], [2.03, 4.44, 30.04], [4.89, 6.42, 40.94], [5.19, 4.72, 40.33], [3.24, 7.2, 40.27], [0.29, 5.49, 39.75], [4.75, 4.94, 38.53], [-0.21, 5.73, 37.94], [3.06, 5.73, 37.9], [0.14, 4.01, 37.33], [-0.72, 5.98, 36.13], [-0.36, 4.25, 35.53], [4.13, 6.77, 35.53], [1.22, 5.05, 34.92], [5.66, 4.51, 33.73], [0.72, 5.31, 33.11], [3.98, 5.32, 33.11], [2.3, 6.07, 32.46], [0.18, 5.56, 31.24], [1.82, 6.33, 30.49], [4.96, 6.44, 30.61], [3.33, 7.23, 29.96]], "relaxed_positions_A": [[3.31, 2.55, 7.06], [4.79, 7.23, 7.53], [1.75, 7.24, 7.54], [4.86, 5.52, 7.93], [1.7, 5.51, 7.92], [4.78, 1.4, 8.07], [1.74, 1.71, 8.06], [-0.01, 7.92, 8.43], [3.26, 8.5, 8.28], [3.29, 4.58, 8.5], [0.01, 4.99, 8.62], [3.19, 0.92, 9.13], [0.04, 1.07, 8.75], [1.52, 9.19, 9.29], [5.02, 9.3, 9.15], [4.92, 3.15, 9.69], [1.62, 3.22, 9.66], [-0.07, 7.39, 10.43], [3.33, 7.4, 10.23], [-0.02, 5.57, 10.52], [3.3, 5.57, 10.47], [0.0, 1.95, 10.77], [3.26, 1.98, 10.85], [1.65, 8.35, 11.15], [4.91, 8.64, 11.11], [4.9, 4.9, 11.45], [1.65, 4.98, 11.44], [4.9, 1.33, 11.82], [1.64, 1.33, 11.81], [3.24, 9.56, 11.98], [0.03, 9.58, 12.01], [0.0, 3.57, 12.54], [3.27, 3.57, 12.54], [1.63, 7.65, 13.1], [4.9, 7.65, 13.1], [1.63, 5.83, 13.27], [4.9, 5.83, 13.27], [1.63, 2.2, 13.61], [4.9, 2.2, 13.61], [3.27, 8.73, 13.95], [0.0, 8.73, 13.95], [0.0, 5.2, 14.28], [3.27, 5.2, 14.28], [0.0, 1.58, 14.62], [3.27, 1.58, 14.62], [4.9, 9.82, 14.79], [1.63, 9.82, 14.79], [1.63, 3.84, 15.36], [4.9, 3.84, 15.36], [3.27, 7.91, 15.92], [0.0, 7.91, 15.92], [3.27, 6.09, 16.09], [0.0, 6.09, 16.09], [3.27, 2.47, 16.43], [0.0, 2.47, 16.43], [4.9, 9.0, 16.76], [1.63, 9.0, 16.76], [1.63, 5.47, 17.1], [4.9, 5.47, 17.1], [1.63, 1.85, 17.44], [4.9, 1.85, 17.44], [1.63, 0.02, 17.61], [4.9, 0.02, 17.61], [3.27, 4.1, 18.17], [0.0, 4.1, 18.17], [4.9, 8.18, 18.74], [1.63, 8.18, 18.74], [4.9, 6.36, 18.91], [1.63, 6.36, 18.91], [4.9, 2.73, 19.25], [1.63, 2.73, 19.25], [0.0, 9.26, 19.58], [3.27, 9.26, 19.58], [3.27, 5.73, 19.92], [0.0, 5.73, 19.92], [3.27, 2.11, 20.26], [0.0, 2.11, 20.26], [3.27, 0.29, 20.43], [0.0, 0.29, 20.43], [4.9, 4.37, 20.99], [1.63, 4.37, 20.99], [0.0, 8.45, 21.56], [3.27, 8.45, 21.56], [0.0, 6.62, 21.73], [3.27, 6.62, 21.73], [0.0, 3.0, 22.07], [3.27, 3.0, 22.07], [1.63, 9.53, 22.4], [4.9, 9.53, 22.4], [4.9, 6.0, 22.73], [1.63, 6.0, 22.73], [4.9, 2.38, 23.08], [1.63, 2.38, 23.08], [4.9, 0.55, 23.25], [1.63, 0.55, 23.25], [0.0, 4.63, 23.82], [3.28, 4.65, 23.78], [1.59, 8.7, 24.33], [4.96, 8.7, 24.34], [1.63, 6.91, 24.55], [4.92, 6.91, 24.55], [1.62, 3.24, 24.88], [4.91, 3.34, 24.85], [3.28, 9.61, 25.26], [-0.01, 9.93, 25.23], [0.01, 6.24, 25.55], [3.27, 6.33, 25.6], [-0.03, 2.61, 25.89], [3.3, 2.6, 25.79], [-0.11, 0.79, 25.99], [3.39, 0.8, 25.95], [1.7, 4.91, 26.6], [4.86, 4.94, 26.58], [3.25, 8.96, 27.27], [0.07, 8.98, 27.06], [3.27, 7.16, 27.64], [0.06, 7.24, 27.31], [3.25, 3.5, 27.54], [-0.04, 3.6, 27.69], [-1.58, 9.95, 28.09], [1.65, 10.23, 28.0], [1.57, 6.55, 28.39], [5.02, 6.57, 28.36], [1.66, 2.85, 28.56], [4.79, 2.93, 28.52], [1.6, 1.16, 28.04], [5.03, 1.2, 28.85], [0.04, 5.28, 29.07], [-0.46, 8.91, 40.99], [-0.16, 7.22, 40.38], [4.43, 9.69, 40.32], [1.48, 7.98, 39.8], [-0.6, 7.43, 38.58], [0.98, 8.22, 37.99], [4.25, 8.22, 37.95], [1.33, 6.5, 37.38], [0.47, 8.47, 36.18], [0.83, 6.74, 35.59], [-1.21, 9.26, 35.58], [2.41, 7.53, 34.98], [0.33, 6.99, 33.76], [1.92, 7.75, 33.14], [5.18, 7.76, 33.17], [3.5, 8.55, 32.58], [1.45, 7.98, 31.32], [3.02, 8.8, 30.77], [-0.21, 8.83, 30.77], [4.62, 9.56, 30.12], [2.4, 1.37, 40.99], [1.07, 9.73, 40.38], [0.75, 2.14, 40.32], [4.34, 0.43, 39.8], [0.62, 9.95, 38.58], [3.84, 0.67, 37.99], [0.57, 0.68, 37.95], [2.56, 9.01, 37.38], [3.33, 0.92, 36.18], [2.06, 9.26, 35.59], [1.65, 1.71, 35.58], [5.27, -0.02, 35.0], [1.56, 9.48, 33.78], [4.79, 0.22, 33.19], [1.5, 0.21, 33.21], [-0.17, 1.01, 32.57], [4.3, 0.45, 31.4], [5.84, 1.21, 30.72], [2.61, 1.24, 30.89], [0.93, 2.05, 30.22], [3.63, 3.88, 40.99], [3.93, 2.18, 40.38], [1.98, 4.66, 40.32], [5.57, 2.95, 39.8], [3.48, 2.4, 38.58], [5.07, 3.19, 37.99], [1.8, 3.19, 37.95], [5.42, 1.47, 37.38], [4.56, 3.44, 36.18], [4.91, 1.71, 35.59], [2.87, 4.23, 35.58], [-0.04, 2.5, 35.0], [4.42, 1.94, 33.79], [6.0, 2.73, 33.2], [2.74, 2.76, 33.24], [1.05, 3.54, 32.67], [5.47, 2.93, 31.41], [0.53, 3.68, 30.88], [3.78, 3.72, 30.76], [2.03, 4.4, 30.05], [4.85, 6.4, 40.99], [5.15, 4.7, 40.38], [3.2, 7.17, 40.32], [0.26, 5.46, 39.8], [4.71, 4.92, 38.58], [-0.24, 5.7, 37.99], [3.02, 5.71, 37.95], [0.1, 3.98, 37.38], [-0.75, 5.95, 36.18], [-0.4, 4.23, 35.59], [4.1, 6.74, 35.58], [1.19, 5.02, 34.97], [5.64, 4.48, 33.78], [0.69, 5.27, 33.15], [3.95, 5.27, 33.17], [2.27, 6.04, 32.52], [0.17, 5.53, 31.26], [1.81, 6.29, 30.53], [4.94, 6.41, 30.66], [3.31, 7.21, 30.04]], "largest_force_eV_per_A": 0.072}, "notes_on_the_results": {"known_limit": "Against measurements of liquid metals on crystals with a gap, this method's works of separation did worse than predicting no change. They are those of ideal, clean faces, and can be many times the measured ones, above all on diamond, SiC and nitrides. Our DFT code often warns that a k-mesh, which is shifted off Γ, lacks the crystal's symmetry. For 107 bulk crystals with that warning, the HSE06 gaps were within 0.1 eV of VASP's. Its effect on the slabs is untested. ", "warnings": ["ScAlCO's bare levels, and so the dipole, are those of its partly filled plane, and may be far from a real surface's. So may the line-up, where the crystals hardly bond.", "The Fermi level has reached r²SCAN's own valence band, whose carriers hold it back, so the barriers are less sure. The edges are read just behind the relaxed atoms."]}, "run_times": ["structure search with the learned potential PET-MAD and D3 (208 atoms): 404 s on 16 vCPUs (AMD EPYC).", "r²SCAN+rVV10 potentials and edges of a bulk crystal in our DFT code (8 atoms): 5 s on 16 vCPUs (AMD EPYC).", "HSE06 band edges of a bulk crystal in our DFT code (8 atoms): 6 s on 16 vCPUs (AMD EPYC).", "r²SCAN+rVV10 relaxation of a slab in our DFT code, 3 runs (80 to 208 atoms): 102 to 712 s each on 16 vCPUs (AMD EPYC).", "r²SCAN+rVV10 single point of a slab in our DFT code (208 atoms): 462 s on 60 vCPUs (Intel Xeon).", "r²SCAN+rVV10 single point of a slab in our DFT code, 2 runs (80 to 128 atoms): 137 to 162 s each on 16 vCPUs (AMD EPYC, Intel Xeon)."]}